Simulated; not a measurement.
{"formula": "Mn6AlGe", "space_group": "P4/mmm", "property": "plasma frequency and Fermi velocity", "method": {"name": "r²SCAN", "program": "The DFT code and BoltzTraP2 26.3.1", "known_error": "In our tests on 28 metals, its plasma frequencies missed the measured ones by 13% in the median and were mostly too high, most of all in the magnets Fe and FeSn, at 1.7 and 2.6 times the measured."}, "notes": ["BoltzTraP2 interpolated the bands from 322 irreducible k-points. The sums over the Fermi surface are at 300 K, without spin–orbit coupling. The plasma frequency is Drude's, unscreened. All electrons are taken to have one mean free path λ, which isn't calculated. Correlations that make electrons heavier are left out.", "These are the figures of the magnetic order that is given, and can change much with that order.", "The remaining notes are on the crystal's structure and ground state.", "r²SCAN can give a metal moments that are too large, or that the real one lacks, and can choose the wrong order.", "r²SCAN's large moments on Mn made several metals' volumes over 5% too large in our tests."], "caution": "The crystal's structure or ground state is in some doubt; see the notes after the results.", "structure": {"cell": {"a": 3.748, "c": 7.735}, "sites": [["Mn", "1a", 0, 0, 0], ["Mn", "1b", 0, 0, 0.5], ["Mn", "4i", 0, 0.5, 0.2509], ["Al", "1c", 0.5, 0.5, 0], ["Ge", "1d", 0.5, 0.5, 0.5]], "relaxed_in": "r²SCAN", "starting_structure": "a guess, made by putting other elements into another crystal's structure, and relaxing or resizing it with learned potentials"}, "values": {"plasma_frequency_eV": 3.39, "rms_fermi_velocity_1e5_m_per_s": 3.6, "resistivity_times_mean_free_path_1e-16_ohm_m2": 16.5, "lowest_plasma_frequency_eV": 1.67, "highest_plasma_frequency_eV": 3.98, "resistivity_times_mean_free_path_along_best_axis_1e-16_ohm_m2": 12.0, "resistivity_times_mean_free_path_along_worst_axis_1e-16_ohm_m2": 63.4, "spin_polarisation_of_current_percent": 2}, "ground_state": {"method": "r²SCAN", "program": "dft", "energy_above_hull_meV_per_atom": 27, "magnetic_order": "ferrimagnetic"}, "notes_on_the_results": {"notes": ["The plasma frequency is 3.98 eV in the ab plane and 1.67 along c, with a root mean square of 3.39.", "The resistivity times λ is 12.0 × 10⁻¹⁶ Ω m² in the ab plane and 63.4 along c, with a harmonic mean of 16.5.", "The mean plasma frequency is 2.42 eV for the majority spin and 2.37 eV for the minority spin, which add in squares. In these sums the two spins have 0.21 and 0.25 states per eV and atom, with root-mean-square velocities of 3.77 and 3.44 × 10⁵ m/s. With one relaxation time, the current's spin polarisation is 2%, in favour of the majority spin.", "The remaining notes are on the crystal's structure and ground state.", "In its magnetic order, a distortion shifts atoms by up to 0.02 Å, which is averaged out in the structure that is given."]}, "run_times": {"this_property": ["r²SCAN single point with band energies, 3 runs (8 atoms, 800 k-points, spin-polarised): from 14 s (bands at 125 k-points) to 17 s (bands at 320 k-points) on 16 vCPUs (AMD EPYC), summing to 47 s.", "BoltzTraP2, band interpolation and Boltzmann transport, 2 runs (8 atoms, 14 bands): 5 s (125 irreducible k-points) and 6 s (322 irreducible k-points) on 4 vCPUs (AMD EPYC).", "Together these used 13 vCPU-minutes."]}}